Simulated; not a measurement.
{"formula": "SrSnSi3O9", "space_group": "P-6c2", "property": "lattice thermal conductivity", "of": {"temperature_K": 600}, "method": {"name": "the phonons' Boltzmann equation with three-phonon, four-phonon and isotope scattering, and wave-like tunnelling between branches, on forces from r²SCAN", "program": "The DFT code, phono3py 4.13 and FourPhonon 1.3, with our own scripts for the force constants", "known_error": "In our test of r²SCAN near 300 K on 44 crystals that are bonded in three dimensions, it lay typically 13% above single crystals' measured values and 50% above polycrystals', and one in ten was off by a factor of 2."}, "notes": ["The crystal is taken as perfectly ordered, and any mixing of its elements on one kind of site, as in a solid solution, would usually lower the conductivity, and greatly if their masses differ widely.", "The conductivity is a mean over directions, for the perfect lattice as it is at 0 K, whether or not that survives to this temperature.", "The force constants were fitted to the forces in 50 randomly displaced supercells, with Born charges found by perturbation theory with r²SCAN.", "The strongest bonds set the cubic forces' share, which says little of a loosely held atom.", "The carriers' medians are weighted by the heat that each mode carries, and that of the free path needn't be the product of the other two. These medians follow whichever modes still carry the heat, so more scattering can raise them.", "Branches are counted from the lowest at each wavevector.", "The phonons' mesh has 245 wavevectors, and a listed mode's share of the heat is that of all its equivalent wavevectors together. The modes nearest Γ also stand for the longer waves that the mesh misses, so their shares, and those of the lowest frequencies, depend on the mesh.", "Tunnelling between branches is in the conductivity, and is left out of the shares of the heat and of the medians.", "An element's sites are numbered in the order in which the structure lists them.", "Wavevectors q are in the reciprocal axes of the conventional cell.", "The values leave out spin–orbit coupling.", "The remaining notes are on the crystal's structure and ground state.", "The gap in r²SCAN is typically 20 to 30% too narrow, by our tests."], "values": {"conductivity_W_per_m_K": 2.2, "conductivity_by_axis_W_per_m_K": {"a": 1.9, "b": 1.9, "c": 2.8}, "isotopically_pure_conductivity_W_per_m_K": 2.2, "conductivity_in_100_nm_grains_W_per_m_K": 1.8, "conductivity_by_axis_within_one_100_nm_grain_W_per_m_K": {"a": 1.6, "b": 1.6, "c": 2.3}, "frequency_below_which_heat_is_carried_in_100_nm_grains_cm-1": {"50%": 70, "90%": 356}, "percent_of_heat_by_the_lowest_three_branches_in_100_nm_grains": 52, "lattice_thermal_diffusivity_mm2_per_s": 0.82, "isochoric_heat_capacity_MJ_per_m3_K": 2.68, "heat_carriers": {"median_free_path_nm": 16, "median_speed_km_per_s": 3.3, "median_lifetime_ps": 4.2, "percent_of_heat_capacity_that_carries_half_the_heat": 0.47}, "frequency_below_which_heat_is_carried_cm-1": {"50%": 56, "90%": 323}, "percent_of_heat_by_frequency_cm-1": {"0 to 50": 39, "50 to 100": 30, "100 to 150": 8, "150 to 200": 6, "200 to 250": 2, "250 to 300": 4, "300 to 350": 3, "350 to 400": 1, "400 to 450": 1, "450 to 500": 1, "over 500": 4}, "percent_of_heat_by_branch": {"1": 20, "2": 27, "3": 15, "4": 2, "5": 2, "6": 2, "7 to 84": 33}, "modes_that_carry_the_most_heat": [{"branch": 2, "at": "q = (1/7, 0, 1/5)", "equivalent_wavevectors": 12, "frequency_cm-1": 40, "speed_km_per_s": 3.5, "lifetime_ps": 16, "percent_of_heat": 10.5}, {"branch": 1, "at": "q = (1/7, 0, 0)", "equivalent_wavevectors": 6, "frequency_cm-1": 30, "speed_km_per_s": 3.4, "lifetime_ps": 18, "percent_of_heat": 6.9}, {"branch": 3, "at": "q = (1/7, 0, 0)", "equivalent_wavevectors": 6, "frequency_cm-1": 56, "speed_km_per_s": 6.4, "lifetime_ps": 4.6, "percent_of_heat": 6.2}, {"branch": 2, "at": "q = (1/7, 0, 0)", "equivalent_wavevectors": 6, "frequency_cm-1": 31, "speed_km_per_s": 3.5, "lifetime_ps": 14, "percent_of_heat": 5.3}, {"branch": 3, "at": "q = (0, 0, 1/5)", "equivalent_wavevectors": 2, "frequency_cm-1": 50, "speed_km_per_s": 7.2, "lifetime_ps": 9.9, "percent_of_heat": 4.7}, {"branch": 1, "at": "q = (1/7, 0, 1/5)", "equivalent_wavevectors": 12, "frequency_cm-1": 38, "speed_km_per_s": 3.2, "lifetime_ps": 7.2, "percent_of_heat": 3.9}, {"branch": 1, "at": "q = (0, 0, 1/5)", "equivalent_wavevectors": 2, "frequency_cm-1": 26, "speed_km_per_s": 3.9, "lifetime_ps": 25, "percent_of_heat": 3.5}, {"branch": 2, "at": "q = (0, 0, 1/5)", "equivalent_wavevectors": 2, "frequency_cm-1": 26, "speed_km_per_s": 3.9, "lifetime_ps": 25, "percent_of_heat": 3.5}], "heat_capacity_weighted_anharmonic_linewidth_percent_of_frequency": 3.5, "cubic_forces_at_classical_thermal_displacements_percent_of_harmonic": 19, "four_phonon_percent_of_heat_carrying_phonons_scattering": 11, "tunnelling_percent_of_conductivity": 28}, "structure": {"cell": {"a": 6.614, "c": 9.902}, "sites": [["Sr", "2a", 0, 0, 0], ["Sn", "2c", "1/3", "2/3", 0], ["Si", "6k", 0.4379, 0.0497, 0.25], ["O", "6k", 0.4157, 0.2852, 0.25], ["O", "12l", 0.0873, 0.3969, 0.1135]], "relaxed_in": "r²SCAN", "starting_structure": "a guess, made by putting other elements into another crystal's structure, and relaxing or resizing it with learned potentials"}, "ground_state": {"method": "r²SCAN", "program": "dft", "energy_above_hull_meV_per_atom": 0, "magnetic_order": "none"}, "notes_on_the_results": {"notes": ["The conductivity would be 10% higher without four-phonon scattering, and unchanged in the relaxation-time approximation.", "Our own correction for the longest sound waves, which phono3py's mesh samples poorly, gives 13% of the conductivity.", "The grains' walls are taken to scatter every phonon. The conductivity in grains includes 0.62 W/(m K) of tunnelling, which was calculated again with the walls' scattering added to the modes' widths. The values by axis within one grain include tunnelling.", "Tunnelling isn't calculated again for the mean values without four-phonon scattering and with one isotope of each element, but is held at 0.62 W/(m K).", "By the fitted force constants, the lowest optical mode at Γ is 83 cm⁻¹, moving the atoms mostly along c, with 77% of its kinetic energy on Sr and 11% on Sn; and the lowest mode of the waves that double the cell, at M, is 52 cm⁻¹, moving the atoms mostly along c, with 75% of its kinetic energy on Sr and 18% on O (14% on O2). A mode can be low because its atoms are heavy, so these shares needn't show which atom is held most loosely.", "A separate calculation of its harmonic spectrum, by frozen waves, found no imaginary mode at its own wavevectors."]}, "run_times": {"this_property": ["Drawing of randomly displaced supercells: 3 s on 4 vCPUs (Intel Xeon).", "r²SCAN single point, 50 runs: from 6 s (112 atoms, 2 k-points) to 32 s (140 atoms, 6 k-points) on 16 vCPUs (AMD EPYC), summing to 13 min.", "r²SCAN single point, 4 runs: from 14 s (112 atoms, 1 k-point) to 17 s (84 atoms, 2 k-points) on 4 vCPUs (AMD EPYC), summing to 63 s.", "r²SCAN DFPT permittivity and Born charges with their ground state (28 atoms, 48 k-points, further k-points of its own for the field's response): 17 s on 16 vCPUs (AMD EPYC).", "phono3py and FourPhonon, phonon Boltzmann transport with three-phonon scattering and randomly sampled four-phonon processes, after a fit of force constants to given forces (28 atoms, 245 three-phonon q-points): 3.1 min on 16 vCPUs (Intel Xeon).", "Together these used 4.5 vCPU-hours."]}}